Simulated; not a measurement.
{"formula": "Ni19Si12", "space_group": "C2", "property": "orbital make-up of the electronic states", "method": {"name": "r²SCAN, with Löwdin's projections of the states", "program": "our DFT code", "known_error": "In our tests on 61 crystals, our DFT code and VASP agreed within 0.05 eV on a centre and 1 point on a share nine times in ten, but another choice of orbitals often changes a share by 10 to 60% of itself, and typically moves a centre by 0.1 eV, or by 0.3 for an early metal's d and 0.7 for a metal's p."}, "notes": ["Our DFT code projects the states on free atoms' orbitals, made orthogonal by Löwdin's method, and our own script averages over energy, so counts and shares are approximate.", "A shell's centre is the mean energy of the middle 80% of its filled states, over all its element's atoms, and its marks are the means around their 10% and 90% points. Its count includes its share of the bonds, so a formally empty shell has one too.", "Energies are from the Fermi level, and states are counted down to −12 eV, or −17 for Si 3p. A shell may have gaps between its marks, so its centre is a mean and needn't be a level. Weight in a distant band can pull a mark far out, and the centre too.", "Densities of states are of both spins, and are converged to about 5%, except beside narrow peaks and in dips. Those at the Fermi level are averaged over about 0.1 eV, so beside a steep edge they take in its tail.", "The rest of the states lies in shells that aren't named, such as most elements' outer s, or in no orbital, as between the atoms. Most metals' empty p shells aren't projected on, so their neighbours' counts and shares take in part of that weight."], "values": {"filled_shells": {"Ni 3d": {"electrons_per_atom": 8.9, "centre_eV": -2.58, "lower_mark_eV": -4.7, "upper_mark_eV": -1.1}, "Si 3p": {"electrons_per_atom": 3.0, "centre_eV": -4.66, "lower_mark_eV": -8.1, "upper_mark_eV": -1.5}}, "states_at_the_fermi_level_per_eV_per_atom": 0.5, "mean_states_per_eV_per_atom_in_ranges_from_the_fermi_level": {"−1.5 to 0 eV": 0.81, "−0.3 to 0 eV": 0.55, "0 to 0.3 eV": 0.44, "0 to 1.5 eV": 0.31}, "shares_at_the_fermi_level_percent": {"Ni 3d": 67, "Si 3p": 24, "the rest": 8}, "states_at_the_fermi_level_per_eV_per_atom_of_its_element": {"Ni 3d": 0.55, "Si 3p": 0.32}}, "structure": {"cell": {"a": 11.215, "b": 6.463, "c": 9.738, "beta": 90.32}, "sites": [["Ni", "2a", 0, 0, 0], ["Ni", "4c", 0.0013, 0.3194, 0.7641], ["Ni", "4c", 0.0042, 0.6599, 0.626], ["Ni", "4c", 0.0157, 0.6604, 0.8775], ["Ni", "4c", 0.1575, 0.1462, 0.6258], ["Ni", "4c", 0.1579, 0.1538, 0.3741], ["Ni", "4c", 0.1657, 0.8198, 0.2492], ["Ni", "4c", 0.1714, 0.4915, 0.4996], ["Ni", "4c", 0.1758, 0.1327, 0.8765], ["Ni", "4c", 0.1834, 0.1694, 0.1235], ["Si", "2a", 0, 0.3477, 0], ["Si", "2b", 0, 0.3035, 0.5], ["Si", "4c", 0.016, 0.9709, 0.7479], ["Si", "4c", 0.1478, 0.8387, 0.5022], ["Si", "4c", 0.168, 0.5151, 0.7466], ["Si", "4c", 0.1738, 0.8179, 0.0067], ["Si", "4c", 0.1798, 0.4718, 0.2535]], "relaxed_in": "r²SCAN", "starting_structure": "a guess, made by putting other elements into another crystal's structure, and relaxing or resizing it with learned potentials"}, "ground_state": {"method": "r²SCAN", "program": "our DFT code", "energy_above_hull_meV_per_atom": 35, "magnetic_order": "none"}, "notes_on_the_results": {"notes": ["Within 1.5 eV of the Fermi level the density of states, per eV and atom and averaged over about 0.1 eV, is highest (2.24) at the lower end of that range. Within 1.5 eV of the Fermi level it is lowest (0.22) at +1.25 eV."]}, "run_times": {"this_property": ["Our DFT code, r²SCAN single point with density of states (31 atoms, 196 k-points, 1,008-point k-mesh for the density of states): 9.3 min on 16 vCPUs (AMD EPYC)."]}}